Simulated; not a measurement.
{"material": "P6₃/mmc MoTe₂(0001) on Pnma GeS(100)", "family": "junctions of semiconductors and insulators", "design": {"substrate": "GeS", "film": "MoTe2", "fit": 1}, "method": "One abrupt interface between two stoichiometric slabs in vacuum, at 0 K, with the film strained to the substrate. Indices are on the axes of each space group's standard setting. Each crystal was relaxed beforehand in r²SCAN+rVV10 in VASP. The learned potential PET-MAD ranked its faces and endings, and with D3 chose the arrangement, and but for magnetic metals and some other magnets set the film's thinning and inner displacements and each slab's far face, which DFT holds as they are. r²SCAN+rVV10 in our DFT code (PAW, 480 eV, dipole correction) relaxed up to 6 Å on each side of the interface, and the same atoms of each slab alone, for up to three pairs of endings. The values are those of the pair with the highest work of separation less the cost of its two cuts, which is the potential's less what the bare slabs gain in DFT. Band edges are those of the unstrained bulk crystals in HSE06, plus any spin–orbit shift from r²SCAN in VASP, lined up by the atoms' potentials in each slab's middle, and followed to the interface along any field there.", "check_against_measurements": {"summary": "The valence offsets were compared with published measurements on 103 pairs, whatever face was measured, and the conduction offsets on 40, many of them derived from measured gaps. They were 0.91 and 0.93 eV off (root mean square). Half of the valence offsets were within 0.38 eV, but 19 missed by over 1 eV, and the worst by 3.9 eV. Sorted afterwards, those with a face that is said to be made neutral by a partly filled plane, or with a warning of a field, did no better than predicting no change, and those with a gap of over 6 eV were about 1.2 eV off. The work and the dipole are unchecked. About a fifth of the library was added after this comparison: most of its magnets, ordered alloys and semimetals, every crystal of over 24 atoms, and those with Pr, Nd or a noble gas.", "properties": {"valence offset": {"bar": "missed, with a mean error in a change of 0.92 eV, against a bar of 0.35 and 1.76 for predicting no change", "least_change_taken_as_resolved": "0.95 eV"}, "conduction offset": {"bar": "missed, with a mean error in a change of 0.70 eV, against a bar of 0.35 and 1.42 for predicting no change", "least_change_taken_as_resolved": "0.95 eV"}}}, "warnings": ["Nothing tests how far the two crystals would react in time, or whether this interface could be grown. Other faces, endings or oxygen contents can give very different values."], "substrate": {"formula": "GeS", "space_group": "Pnma", "lattice_lengths_A": [10.519, 3.602, 4.409], "face": "(100)", "cells_in_the_ending": 1, "outer_planes_before_relaxing": "GeS, GeS at 2.5 Å", "on_the_relaxed_bare_face": "each element's outermost atom lies at a depth of 0.0 Å for Ge and 0.3 Å for S", "hse06_gap_eV": 1.69, "r2scan_rvv10_gap_without_spin_orbit_coupling_eV": 1.3, "spin_orbit_coupling_included": true, "bare_ionisation_energy_eV": 5.16, "bare_electron_affinity_eV": 3.47}, "film": {"formula": "MoTe2", "space_group": "P6_3/mmc", "lattice_lengths_A": [3.546, 3.546, 14.239], "face": "(0001)", "cells_in_the_ending": 1, "outer_planes_before_relaxing": "Te, Mo at 1.8 Å", "on_the_relaxed_bare_face": "each element's outermost atom lies at a depth of 0.0 Å for Te and 1.8 Å for Mo", "note": "The lattice lengths are the unstrained crystal's, and the bare levels the strained film's.", "hse06_gap_eV": 1.21, "r2scan_rvv10_gap_without_spin_orbit_coupling_eV": 0.9, "spin_orbit_coupling_included": true, "bare_ionisation_energy_eV": 5.07, "bare_electron_affinity_eV": 3.86}, "fit": "6 cells of MoTe₂(0001) on 4 of GeS(100), with [11-20] along [010], in 63.5 Å² and 152 atoms; the film is strained by +1.6% and −4.3% in the plane and +1.4% along its normal", "values": {"valence_offset_eV": -0.0, "conduction_offset_eV": -0.48, "work_of_separation_J_per_m2": 0.36, "shortest_distance_across_A": 3.54, "interface_dipole_eV": -0.09, "alignment": "between types I and II, as the two valence edges are nearly level"}, "standard_errors": {}, "definitions": {"valence_offset_eV": "The film's valence edge less the substrate's.", "conduction_offset_eV": "The film's conduction edge less the substrate's.", "work_of_separation_J_per_m2": "The energy to part the interface into two relaxed slabs, with the film still strained.", "shortest_distance_across_A": "The shortest distance between an atom of the substrate and one of the film.", "interface_dipole_eV": "How far joining raises the film's levels against the substrate's, from where a common vacuum level puts them."}, "search": ["the learned potential PET-MAD, with D3's dispersion, relaxed 32 placings, and has a work of separation of 0.33 J/m² for this one", "GeS ends, before relaxing and in one cell of its face, in GeS, GeS at 2.5 Å", "MoTe₂ ends, before relaxing and in one cell of its face, in Te, Mo at 1.8 Å"], "other_endings": [], "bonding": "shortest distance across 3.54 Å (Te–Ge, the film's atom first); contacts within 1.17 times their covalent radii and 0.7 Å of both atoms' shortest: none", "structure": {"cell_A": [[3.602, 0.0, 0.0], [0.0, 17.637, 0.0], [0.0, 0.0, 67.2]], "symbols": "Ge S S Ge Ge S S Ge Ge S S Ge Ge S S Ge Ge S S Ge Ge S S Ge Ge S S Ge Ge S S Ge Ge S S Ge Ge S S Ge Ge S S Ge Ge S S Ge Ge S S Ge Ge S S Ge Ge S S Ge Ge S S Ge Ge S S Ge Ge S S Ge Ge S S Ge Ge S S Ge Te Mo Te Te Mo Te Te Mo Te Te Mo Te Te Mo Te Te Mo Te Te Mo Te Te Mo Te Te Mo Te Te Mo Te Te Mo Te Te Mo Te Te Mo Te Te Mo Te Te Mo Te Te Mo Te Te Mo Te Te Mo Te Te Mo Te Te Mo Te Te Mo Te Te Mo Te Te Mo Te Te Mo Te", "substrate_atoms": 80, "positions_from_the_learned_potential_A": [[2.7, 2.65, 7.38], [0.9, 4.25, 7.69], [2.7, 2.06, 9.72], [0.9, 0.46, 10.02], [2.7, 3.83, 12.74], [0.9, 2.24, 13.04], [2.7, 0.03, 15.11], [0.9, 1.63, 15.4], [2.7, 2.78, 18.0], [0.9, 4.38, 18.3], [2.7, 2.17, 20.37], [0.9, 0.58, 20.66], [2.7, 3.83, 23.26], [0.9, 2.24, 23.56], [2.7, 0.03, 25.63], [0.9, 1.63, 25.92], [2.71, 2.68, 28.68], [0.91, 4.29, 28.99], [2.71, 2.02, 31.01], [0.91, 0.38, 31.2], [2.7, 7.06, 7.38], [0.9, 8.66, 7.69], [2.7, 6.47, 9.72], [0.9, 4.87, 10.02], [2.7, 8.24, 12.74], [0.9, 6.64, 13.04], [2.7, 4.44, 15.11], [0.9, 6.03, 15.4], [2.7, 7.19, 18.0], [0.9, 8.79, 18.3], [2.7, 6.58, 20.37], [0.9, 4.99, 20.66], [2.7, 8.24, 23.26], [0.9, 6.64, 23.56], [2.7, 4.44, 25.63], [0.9, 6.03, 25.92], [2.71, 7.08, 28.72], [0.91, 8.69, 29.0], [2.72, 6.48, 31.08], [0.92, 4.87, 31.35], [2.7, 11.46, 7.38], [0.9, 13.07, 7.69], [2.7, 10.87, 9.72], [0.9, 9.28, 10.02], [2.7, 12.65, 12.74], [0.9, 11.05, 13.04], [2.7, 8.85, 15.11], [0.9, 10.44, 15.4], [2.7, 11.6, 18.0], [0.9, 13.2, 18.3], [2.7, 10.99, 20.37], [0.9, 9.4, 20.66], [2.7, 12.65, 23.26], [0.9, 11.05, 23.56], [2.7, 8.85, 25.63], [0.9, 10.44, 25.92], [2.72, 11.48, 28.67], [0.92, 13.1, 28.91], [2.72, 10.93, 31.04], [0.92, 9.32, 31.34], [2.7, 15.87, 7.38], [0.9, 17.47, 7.69], [2.7, 15.28, 9.72], [0.9, 13.69, 10.02], [2.7, 17.06, 12.74], [0.9, 15.46, 13.04], [2.7, 13.26, 15.11], [0.9, 14.85, 15.4], [2.7, 16.01, 18.0], [0.9, 17.61, 18.3], [2.7, 15.4, 20.37], [0.9, 13.81, 20.66], [2.7, 17.06, 23.26], [0.9, 15.46, 23.56], [2.7, 13.26, 25.63], [0.9, 14.85, 25.92], [2.72, 15.92, 28.54], [0.92, 17.53, 28.82], [2.71, 15.35, 30.9], [0.91, 13.75, 31.23], [2.8, 11.35, 59.82], [1.0, 12.3, 58.01], [2.8, 11.35, 56.2], [1.0, 12.29, 52.69], [2.8, 11.34, 50.88], [1.0, 12.29, 49.06], [2.8, 11.35, 45.47], [1.0, 12.3, 43.66], [2.8, 11.35, 41.85], [0.99, 12.28, 38.32], [2.79, 11.33, 36.52], [0.99, 12.27, 34.71], [1.0, 14.29, 59.82], [2.8, 15.24, 58.01], [1.0, 14.29, 56.2], [2.8, 15.23, 52.69], [0.99, 14.28, 50.88], [2.8, 15.23, 49.06], [1.0, 14.29, 45.47], [2.8, 15.24, 43.66], [1.0, 14.29, 41.85], [2.79, 15.23, 38.32], [0.99, 14.27, 36.51], [2.79, 15.22, 34.7], [2.8, 17.23, 59.82], [1.0, 0.54, 58.01], [2.8, 17.23, 56.2], [1.0, 0.54, 52.69], [2.8, 17.22, 50.88], [1.0, 0.53, 49.06], [2.8, 17.23, 45.47], [1.0, 0.55, 43.66], [2.8, 17.23, 41.85], [0.99, 0.53, 38.32], [2.79, 17.21, 36.51], [0.99, 0.54, 34.71], [1.0, 2.53, 59.82], [2.8, 3.48, 58.01], [1.0, 2.53, 56.2], [2.8, 3.47, 52.69], [0.99, 2.52, 50.88], [2.8, 3.47, 49.06], [1.0, 2.53, 45.47], [2.8, 3.49, 43.66], [1.0, 2.53, 41.85], [2.79, 3.47, 38.32], [0.99, 2.52, 36.52], [2.79, 3.47, 34.7], [2.8, 5.47, 59.82], [1.0, 6.42, 58.01], [2.8, 5.47, 56.2], [1.0, 6.41, 52.69], [2.8, 5.46, 50.88], [1.0, 6.41, 49.06], [2.8, 5.47, 45.47], [1.0, 6.42, 43.66], [2.8, 5.47, 41.85], [0.99, 6.41, 38.32], [2.79, 5.46, 36.51], [0.98, 6.41, 34.7], [1.0, 8.41, 59.82], [2.8, 9.36, 58.01], [1.0, 8.41, 56.2], [2.8, 9.35, 52.69], [0.99, 8.4, 50.88], [2.8, 9.35, 49.06], [1.0, 8.41, 45.47], [2.8, 9.36, 43.66], [1.0, 8.41, 41.85], [2.79, 9.34, 38.32], [0.98, 8.39, 36.52], [2.79, 9.34, 34.7]], "relaxed_positions_A": [[2.7, 2.65, 7.38], [0.9, 4.25, 7.69], [2.7, 2.06, 9.72], [0.9, 0.46, 10.02], [2.7, 3.83, 12.74], [0.9, 2.24, 13.04], [2.7, 0.03, 15.11], [0.9, 1.63, 15.4], [2.7, 2.78, 18.0], [0.9, 4.38, 18.3], [2.7, 2.17, 20.37], [0.9, 0.58, 20.66], [2.7, 3.83, 23.26], [0.9, 2.24, 23.56], [2.7, 0.03, 25.63], [0.9, 1.63, 25.92], [2.71, 2.7, 28.67], [0.91, 4.3, 28.97], [2.71, 2.03, 31.0], [0.91, 0.4, 31.17], [2.7, 7.06, 7.38], [0.9, 8.66, 7.69], [2.7, 6.47, 9.72], [0.9, 4.87, 10.02], [2.7, 8.24, 12.74], [0.9, 6.64, 13.04], [2.7, 4.44, 15.11], [0.9, 6.03, 15.4], [2.7, 7.19, 18.0], [0.9, 8.79, 18.3], [2.7, 6.58, 20.37], [0.9, 4.99, 20.66], [2.7, 8.24, 23.26], [0.9, 6.64, 23.56], [2.7, 4.44, 25.63], [0.9, 6.03, 25.92], [2.72, 7.09, 28.72], [0.92, 8.7, 29.0], [2.72, 6.48, 31.08], [0.92, 4.87, 31.33], [2.7, 11.46, 7.38], [0.9, 13.07, 7.69], [2.7, 10.87, 9.72], [0.9, 9.28, 10.02], [2.7, 12.65, 12.74], [0.9, 11.05, 13.04], [2.7, 8.85, 15.11], [0.9, 10.44, 15.4], [2.7, 11.6, 18.0], [0.9, 13.2, 18.3], [2.7, 10.99, 20.37], [0.9, 9.4, 20.66], [2.7, 12.65, 23.26], [0.9, 11.05, 23.56], [2.7, 8.85, 25.63], [0.9, 10.44, 25.92], [2.72, 11.49, 28.67], [0.91, 13.1, 28.9], [2.72, 10.94, 31.05], [0.92, 9.33, 31.34], [2.7, 15.87, 7.38], [0.9, 17.47, 7.69], [2.7, 15.28, 9.72], [0.9, 13.69, 10.02], [2.7, 17.06, 12.74], [0.9, 15.46, 13.04], [2.7, 13.26, 15.11], [0.9, 14.85, 15.4], [2.7, 16.01, 18.0], [0.9, 17.61, 18.3], [2.7, 15.4, 20.37], [0.9, 13.81, 20.66], [2.7, 17.06, 23.26], [0.9, 15.46, 23.56], [2.7, 13.26, 25.63], [0.9, 14.85, 25.92], [2.71, 15.95, 28.51], [0.91, 17.55, 28.79], [2.71, 15.37, 30.86], [0.91, 13.78, 31.2], [2.78, 11.35, 59.8], [0.98, 12.31, 57.99], [2.78, 11.35, 56.18], [0.98, 12.3, 52.67], [2.78, 11.34, 50.85], [0.98, 12.3, 49.04], [2.78, 11.35, 45.45], [0.98, 12.31, 43.64], [2.78, 11.35, 41.83], [0.99, 12.29, 38.31], [2.79, 11.33, 36.51], [0.99, 12.27, 34.69], [0.98, 14.29, 59.8], [2.78, 15.25, 57.99], [0.98, 14.29, 56.18], [2.78, 15.24, 52.67], [0.98, 14.28, 50.85], [2.78, 15.24, 49.04], [0.98, 14.29, 45.45], [2.78, 15.25, 43.64], [0.98, 14.29, 41.83], [2.79, 15.22, 38.3], [0.99, 14.27, 36.49], [2.79, 15.22, 34.68], [2.78, 17.23, 59.8], [0.98, 0.55, 57.99], [2.78, 17.23, 56.18], [0.98, 0.54, 52.67], [2.78, 17.22, 50.85], [0.98, 0.54, 49.04], [2.78, 17.23, 45.45], [0.98, 0.55, 43.64], [2.78, 17.23, 41.83], [0.99, 0.53, 38.3], [2.79, 17.21, 36.49], [0.99, 0.54, 34.7], [0.98, 2.53, 59.8], [2.78, 3.49, 57.99], [0.98, 2.53, 56.18], [2.78, 3.48, 52.67], [0.98, 2.52, 50.85], [2.78, 3.48, 49.04], [0.98, 2.53, 45.45], [2.78, 3.49, 43.64], [0.98, 2.53, 41.83], [2.79, 3.48, 38.31], [0.99, 2.53, 36.5], [2.79, 3.48, 34.68], [2.78, 5.47, 59.8], [0.98, 6.43, 57.99], [2.78, 5.47, 56.18], [0.98, 6.42, 52.67], [2.78, 5.46, 50.85], [0.98, 6.42, 49.04], [2.78, 5.47, 45.45], [0.98, 6.43, 43.64], [2.78, 5.47, 41.83], [0.99, 6.41, 38.31], [2.79, 5.46, 36.49], [0.99, 6.42, 34.68], [0.98, 8.41, 59.8], [2.78, 9.37, 57.99], [0.98, 8.41, 56.18], [2.78, 9.36, 52.67], [0.98, 8.4, 50.85], [2.78, 9.36, 49.04], [0.98, 8.41, 45.45], [2.78, 9.37, 43.64], [0.98, 8.41, 41.83], [2.79, 9.34, 38.32], [0.99, 8.4, 36.5], [2.79, 9.35, 34.7]], "largest_force_eV_per_A": 0.03}, "run_times": ["structure search with the learned potential PET-MAD and D3 (152 atoms): 174 s on 16 vCPUs (Intel Xeon).", "r²SCAN+rVV10 potentials and edges of a bulk crystal in our DFT code, 2 runs (6 to 8 atoms): 4 to 6 s each on 16 vCPUs (AMD EPYC, Intel Xeon).", "HSE06 band edges of a bulk crystal in our DFT code, 2 runs (6 to 8 atoms): 6 to 31 s each on 16 vCPUs (AMD EPYC, Intel Xeon).", "r²SCAN+rVV10 relaxation of a slab in our DFT code, 3 runs (72 to 152 atoms): 93 to 555 s each on 16 vCPUs (AMD EPYC, Intel Xeon).", "r²SCAN+rVV10 single point of a slab in our DFT code, 3 runs (72 to 152 atoms): 56 to 538 s each on 16 vCPUs (AMD EPYC, Intel Xeon)."]}